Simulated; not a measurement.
{"material": "C2/c YNbO₄(010) on R-3c Ga₂O₃(01-12)", "family": "junctions of semiconductors and insulators", "design": {"substrate": "Ga2O3 R-3c", "film": "YNbO4", "fit": 1}, "method": "One abrupt interface between two stoichiometric slabs in vacuum, at 0 K, with the film strained to the substrate. Indices are on the axes of each space group's standard setting. Each crystal was relaxed beforehand in r²SCAN+rVV10 in VASP. The learned potential PET-MAD ranked its faces and endings, and with D3 chose the arrangement, and but for magnetic metals and some other magnets set the film's thinning and inner displacements and each slab's far face, which DFT holds as they are. r²SCAN+rVV10 in our DFT code (PAW, 480 eV, dipole correction) relaxed up to 6 Å on each side of the interface, and the same atoms of each slab alone, for up to three pairs of endings. The values are those of the pair with the highest work of separation less the cost of its two cuts, which is the potential's less what the bare slabs gain in DFT. Band edges are those of the unstrained bulk crystals in HSE06, plus any spin–orbit shift from r²SCAN in VASP, lined up by the atoms' potentials in each slab's middle, and followed to the interface along any field there.", "check_against_measurements": {"summary": "The valence offsets were compared with published measurements on 103 pairs, whatever face was measured, and the conduction offsets on 40, many of them derived from measured gaps. They were 0.91 and 0.93 eV off (root mean square). Half of the valence offsets were within 0.38 eV, but 19 missed by over 1 eV, and the worst by 3.9 eV. Sorted afterwards, those with a face that is said to be made neutral by a partly filled plane, or with a warning of a field, did no better than predicting no change, and those with a gap of over 6 eV were about 1.2 eV off. The work and the dipole are unchecked. About a fifth of the library was added after this comparison: most of its magnets, ordered alloys and semimetals, every crystal of over 24 atoms, and those with Pr, Nd or a noble gas.", "properties": {"valence offset": {"bar": "missed, with a mean error in a change of 0.92 eV, against a bar of 0.35 and 1.76 for predicting no change", "least_change_taken_as_resolved": "0.95 eV"}, "conduction offset": {"bar": "missed, with a mean error in a change of 0.70 eV, against a bar of 0.35 and 1.42 for predicting no change", "least_change_taken_as_resolved": "0.95 eV"}}}, "known_limit": "Our DFT code often warns that a k-mesh, which is shifted off Γ, lacks the crystal's symmetry. For 107 bulk crystals with that warning, the HSE06 gaps were within 0.1 eV of VASP's. Its effect on the slabs is untested.", "warnings": ["Nothing tests how far the two crystals would react in time, or whether this interface could be grown. Other faces, endings or oxygen contents can give very different values."], "substrate": {"formula": "Ga2O3", "space_group": "R-3c", "lattice_lengths_A": [4.985, 4.985, 13.421], "face": "(01-12)", "cells_in_the_ending": 1, "outer_planes_before_relaxing": "O₂, Ga₂ at 0.3 Å, O₂ at 1.1 Å, Ga₂ at 1.9 Å", "on_the_relaxed_bare_face": "each element's outermost atom lies at a depth of 0.0 Å for O and 0.4 Å for Ga", "hse06_gap_eV": 4.63, "r2scan_rvv10_gap_without_spin_orbit_coupling_eV": 3.53, "spin_orbit_coupling_included": true, "bare_ionisation_energy_eV": 8.15, "bare_electron_affinity_eV": 3.51}, "film": {"formula": "YNbO4", "space_group": "C2/c", "lattice_lengths_A": [7.042, 10.927, 5.073], "face": "(010)", "cells_in_the_ending": 1, "outer_planes_before_relaxing": "O₂, YNb at 1.0 Å, O₂ at 2.0 Å, O₂ at 2.7 Å", "on_the_relaxed_bare_face": "each element's outermost atom lies at a depth of 0.0 Å for O, 0.9 Å for Y and 1.0 Å for Nb", "note": "The lattice lengths are the unstrained crystal's, and the bare levels the strained film's.", "hse06_gap_eV": 5.18, "r2scan_rvv10_gap_without_spin_orbit_coupling_eV": 4.1, "spin_orbit_coupling_included": true, "bare_ionisation_energy_eV": 8.35, "bare_electron_affinity_eV": 3.17}, "fit": "1 cell of YNbO₄(010) on 1 of Ga₂O₃(01-12), with [001] along [2-1-10], in 26.5 Å² and 98 atoms; the film is strained by +3.6% and −4.3% in the plane and +0.8% along its normal", "values": {"valence_offset_eV": -0.44, "conduction_offset_eV": 0.11, "work_of_separation_J_per_m2": 2.1, "shortest_distance_across_A": 1.94, "interface_dipole_eV": -0.24, "alignment": "between types I and II, as the two conduction edges are nearly level"}, "standard_errors": {}, "definitions": {"valence_offset_eV": "The film's valence edge less the substrate's.", "conduction_offset_eV": "The film's conduction edge less the substrate's.", "work_of_separation_J_per_m2": "The energy to part the interface into two relaxed slabs, with the film still strained.", "shortest_distance_across_A": "The shortest distance between an atom of the substrate and one of the film.", "interface_dipole_eV": "How far joining raises the film's levels against the substrate's, from where a common vacuum level puts them."}, "search": ["the learned potential PET-MAD, with D3's dispersion, relaxed 32 placings, and has a work of separation of 2.07 J/m² for this one", "Ga₂O₃ ends, before relaxing and in one cell of its face, in O₂, Ga₂ at 0.3 Å, O₂ at 1.1 Å, Ga₂ at 1.9 Å", "YNbO₄ ends, before relaxing and in one cell of its face, in O₂, YNb at 1.0 Å, O₂ at 2.0 Å, O₂ at 2.7 Å"], "other_endings": [], "bonding": "shortest distance across 1.94 Å (O–Ga, the film's atom first); contacts within 1.17 times their covalent radii and 0.7 Å of both atoms' shortest: O–Ga 7.5 per nm² at 1.94–1.96 Å, Y–O 7.5 per nm² at 2.27–2.66 Å", "structure": {"cell_A": [[4.985, 0.0, 0.0], [0.0, 5.32, 0.0], [0.0, 0.0, 53.76]], "symbols": "O O Ga Ga O O Ga Ga O O O O Ga Ga O O Ga Ga O O O O Ga Ga O O Ga Ga O O O O Ga Ga O O Ga Ga O O O O Ga Ga O O Ga Ga O O O O Y Nb O O O O Nb Y O O O O Y Nb O O O O Nb Y O O O O Y Nb O O O O Nb Y O O O O Y Nb O O O O Nb Y O O", "substrate_atoms": 50, "positions_from_the_learned_potential_A": [[0.73, 3.52, 7.27], [1.76, 0.87, 7.27], [2.32, 2.64, 7.7], [0.18, 5.3, 7.7], [4.03, 1.43, 8.26], [3.45, 4.09, 8.26], [4.94, 2.93, 9.07], [2.54, 0.27, 9.07], [1.71, 2.19, 9.51], [0.78, 4.85, 9.5], [3.26, 0.43, 10.86], [4.22, 3.09, 10.86], [0.0, 4.99, 11.23], [2.49, 2.33, 11.23], [1.51, 3.79, 11.99], [0.98, 1.13, 11.99], [2.49, 5.26, 12.75], [4.99, 2.6, 12.75], [4.23, 4.5, 13.09], [3.25, 1.84, 13.09], [0.76, 2.76, 14.52], [1.74, 0.1, 14.52], [2.49, 2.0, 14.85], [4.99, 4.66, 14.85], [4.01, 0.81, 15.62], [3.47, 3.47, 15.62], [4.99, 2.28, 16.38], [2.49, 4.94, 16.38], [1.74, 1.52, 16.72], [0.76, 4.18, 16.72], [3.25, 5.1, 18.15], [4.23, 2.44, 18.15], [4.99, 4.33, 18.48], [2.49, 1.67, 18.48], [1.52, 3.15, 19.23], [0.98, 0.48, 19.24], [2.5, 4.61, 20.01], [4.98, 1.95, 19.99], [4.23, 3.85, 20.34], [3.25, 1.19, 20.36], [0.78, 2.11, 21.73], [1.73, 4.75, 21.76], [2.52, 1.38, 22.13], [0.0, 3.97, 22.12], [4.04, 0.12, 22.87], [3.53, 2.82, 22.91], [0.06, 1.59, 23.55], [2.46, 4.37, 23.59], [1.81, 0.9, 23.94], [0.84, 3.42, 24.06], [0.1, 3.6, 46.49], [2.86, 1.47, 46.49], [1.48, 5.19, 45.53], [3.97, 2.53, 45.49], [2.93, 3.86, 44.59], [0.04, 1.21, 44.59], [2.49, 1.22, 43.79], [0.48, 3.86, 43.79], [1.48, 2.54, 42.9], [3.98, 5.2, 42.77], [0.23, 1.65, 41.86], [2.75, 3.42, 41.86], [2.73, 0.75, 41.0], [0.24, 4.31, 41.0], [3.98, 2.54, 40.08], [1.49, 5.19, 39.93], [0.49, 1.18, 39.01], [2.49, 3.89, 39.02], [4.98, 3.89, 38.31], [2.98, 1.18, 38.31], [3.98, 5.2, 37.4], [1.49, 2.54, 37.25], [2.73, 4.32, 36.33], [0.24, 0.75, 36.33], [0.24, 3.41, 35.49], [2.73, 1.65, 35.49], [1.49, 5.2, 34.57], [3.98, 2.54, 34.43], [2.98, 3.84, 33.51], [4.98, 1.23, 33.51], [2.49, 1.23, 32.81], [0.49, 3.84, 32.81], [1.49, 2.54, 31.89], [3.98, 5.2, 31.75], [0.24, 1.66, 30.83], [2.73, 3.41, 30.83], [2.7, 0.77, 29.99], [0.26, 4.3, 29.96], [3.98, 2.54, 29.09], [1.49, 5.21, 28.88], [0.3, 1.11, 28.01], [2.67, 3.98, 28.02], [0.22, 3.94, 27.26], [2.74, 1.17, 27.36], [3.97, 5.24, 26.59], [1.48, 2.54, 26.06], [3.05, 4.12, 25.42], [4.65, 1.22, 25.44]], "relaxed_positions_A": [[0.73, 3.52, 7.27], [1.76, 0.87, 7.27], [2.32, 2.64, 7.7], [0.18, 5.3, 7.7], [4.03, 1.43, 8.26], [3.45, 4.09, 8.26], [4.94, 2.93, 9.07], [2.54, 0.27, 9.07], [1.71, 2.19, 9.51], [0.78, 4.85, 9.5], [3.26, 0.43, 10.86], [4.22, 3.09, 10.86], [0.0, 4.99, 11.23], [2.49, 2.33, 11.23], [1.51, 3.79, 11.99], [0.98, 1.13, 11.99], [2.49, 5.26, 12.75], [4.99, 2.6, 12.75], [4.23, 4.5, 13.09], [3.25, 1.84, 13.09], [0.76, 2.76, 14.52], [1.74, 0.1, 14.52], [2.49, 2.0, 14.85], [4.99, 4.66, 14.85], [4.01, 0.81, 15.62], [3.47, 3.47, 15.62], [4.99, 2.28, 16.38], [2.49, 4.94, 16.38], [1.74, 1.52, 16.72], [0.76, 4.18, 16.72], [3.25, 5.1, 18.15], [4.23, 2.44, 18.15], [4.99, 4.33, 18.48], [2.49, 1.67, 18.48], [1.52, 3.15, 19.24], [0.98, 0.48, 19.24], [2.5, 4.61, 20.01], [4.98, 1.95, 19.99], [4.23, 3.85, 20.34], [3.25, 1.19, 20.36], [0.77, 2.11, 21.73], [1.73, 4.75, 21.76], [2.51, 1.39, 22.13], [0.01, 3.97, 22.11], [4.04, 0.12, 22.86], [3.53, 2.82, 22.91], [0.05, 1.6, 23.54], [2.46, 4.38, 23.59], [1.81, 0.9, 23.94], [0.84, 3.42, 24.05], [0.12, 3.6, 46.47], [2.88, 1.47, 46.47], [1.5, 5.19, 45.51], [3.99, 2.53, 45.47], [2.95, 3.85, 44.57], [0.06, 1.21, 44.57], [2.51, 1.22, 43.78], [0.5, 3.85, 43.78], [1.5, 2.54, 42.88], [4.0, 5.2, 42.75], [0.25, 1.65, 41.84], [2.77, 3.42, 41.84], [2.75, 0.75, 40.98], [0.26, 4.31, 40.98], [4.0, 2.53, 40.06], [1.51, 5.19, 39.91], [0.51, 1.18, 38.99], [2.51, 3.88, 39.0], [5.0, 3.89, 38.3], [3.0, 1.18, 38.3], [4.0, 5.19, 37.38], [1.51, 2.53, 37.23], [2.75, 4.31, 36.31], [0.26, 0.75, 36.31], [0.26, 3.41, 35.47], [2.75, 1.65, 35.47], [1.51, 5.19, 34.55], [4.0, 2.53, 34.41], [3.0, 3.84, 33.49], [5.0, 1.22, 33.49], [2.51, 1.23, 32.79], [0.51, 3.84, 32.79], [1.51, 2.53, 31.87], [4.0, 5.19, 31.73], [0.26, 1.65, 30.81], [2.75, 3.41, 30.81], [2.72, 0.78, 30.0], [0.28, 4.29, 29.96], [4.0, 2.54, 29.07], [1.51, 5.21, 28.88], [0.32, 1.09, 28.0], [2.69, 3.99, 28.01], [0.23, 3.91, 27.25], [2.76, 1.18, 27.37], [3.98, 5.23, 26.59], [1.5, 2.52, 26.02], [3.05, 4.13, 25.41], [4.65, 1.21, 25.43]], "largest_force_eV_per_A": 0.066}, "run_times": ["structure search with the learned potential PET-MAD and D3 (98 atoms): 222 s on 16 vCPUs (AMD EPYC).", "r²SCAN+rVV10 potentials and edges of a bulk crystal in our DFT code, 2 runs (10 to 12 atoms): 5 s each on 16 vCPUs (AMD EPYC).", "HSE06 band edges of a bulk crystal in our DFT code, 2 runs (10 to 12 atoms): 7 to 24 s each on 16 vCPUs (AMD EPYC, Intel Xeon).", "r²SCAN+rVV10 relaxation of a slab in our DFT code, 3 runs (48 to 98 atoms): 37 to 307 s each on 16 vCPUs (Intel Xeon).", "r²SCAN+rVV10 single point of a slab in our DFT code, 3 runs (48 to 98 atoms): 21 to 86 s each on 16 vCPUs (Intel Xeon)."]}